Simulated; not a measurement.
{"series": "Single impacts of Ar at 50 eV on bare TiN(100), along the normal", "what_changes": "the aim", "about": "These values are gathered from the members' own records, and the series may have further members that aren't given here. A pair of members is compared in the methods that have both. The methods disagree on it if two put it in opposite orders, each by more than any stated margin, and it's otherwise too close to tell if one is within that margin. Signs are counted likewise. A percentage is null where the mean size is within the margin. Agreement between methods doesn't show that they're right.", "quantities": [{"quantity": "the share of its energy that the projectile takes away, in %", "methods_and_checks": ["Each value is from one trajectory of a neutral atom into a slab at rest, by Born–Oppenheimer dynamics in VASP in the functional that is named. It hasn't been checked against measurements. The periodic cells are small, which can change what leaves and the damage. Such cells were tested against much larger ones with Ar, on a learned potential. Where either cell lost an atom off its top, both lost as many in about 70%. The counts of broken bonds differed by 28% of their mean. Bonds are judged by distance."], "members": [{"member": "a point 0.1 Å from the highest Ti atom", "note": "In r²SCAN: The Ar is reflected, and keeps 4.04 eV (8.1% of its energy). Nothing else leaves within 370 fs. Once relaxed, atoms of the slab that have moved by over 1 Å: 1 Ti (it began 0.2 Å beneath the host's top). The furthest move is 3.60 Å. Bonds between its remaining atoms that are broken: 5 Ti–N. New ones: 3 Ti–N (1.92 to 1.98 Å).", "r²SCAN": 8.1}, {"member": "a point 0.1 Å from the highest atom, which is N", "note": "In r²SCAN: The Ar is reflected, and keeps 6.21 eV (12.4% of its energy). Nothing else leaves within 531 fs. No bond is left broken or new.", "r²SCAN": 12.4}, {"member": "a point 0.1 Å from the middle of the widest gap between the top atoms", "note": "In r²SCAN: The Ar is reflected, and keeps 8.00 eV (16.0% of its energy). Nothing else leaves within 475 fs. No bond is left broken or new.", "r²SCAN": 16.0}, {"member": "point 1 of an evenly scattered sequence", "note": "In r²SCAN: The Ar is reflected, and keeps 7.13 eV (14.3% of its energy). Nothing else leaves within 370 fs. Once relaxed, atoms of the slab that have moved by over 1 Å: 2 N (the deepest began level with the host's top), of which 1 took a like atom's place. The furthest move is 2.95 Å. Bonds between its remaining atoms that are broken: 6 Ti–N. New ones: 3 Ti–N (2.03 to 2.23 Å).", "r²SCAN": 14.3}, {"member": "point 2 of an evenly scattered sequence", "note": "In r²SCAN: The Ar is reflected, and keeps 9.11 eV (18.2% of its energy). Nothing else leaves within 401 fs. No bond is left broken or new.", "r²SCAN": 18.2}]}, {"quantity": "the projectile's greatest depth beneath the host's highest atom, in Å", "methods_and_checks": ["Each value is from one trajectory of a neutral atom into a slab at rest, by Born–Oppenheimer dynamics in VASP in the functional that is named. It hasn't been checked against measurements."], "members": [{"member": "a point 0.1 Å from the highest Ti atom", "r²SCAN": -0.91}, {"member": "a point 0.1 Å from the highest atom, which is N", "r²SCAN": 0.08}, {"member": "a point 0.1 Å from the middle of the widest gap between the top atoms", "r²SCAN": 1.17}, {"member": "point 1 of an evenly scattered sequence", "r²SCAN": 0.62}, {"member": "point 2 of an evenly scattered sequence", "r²SCAN": 1.0}]}, {"quantity": "the greatest kinetic energy of any of the slab's atoms, in eV", "methods_and_checks": ["Each value is from one trajectory of a neutral atom into a slab at rest, by Born–Oppenheimer dynamics in VASP in the functional that is named. It hasn't been checked against measurements."], "members": [{"member": "a point 0.1 Å from the highest Ti atom", "r²SCAN": 31.9}, {"member": "a point 0.1 Å from the highest atom, which is N", "r²SCAN": 16.21}, {"member": "a point 0.1 Å from the middle of the widest gap between the top atoms", "r²SCAN": 7.82}, {"member": "point 1 of an evenly scattered sequence", "r²SCAN": 13.63}, {"member": "point 2 of an evenly scattered sequence", "r²SCAN": 8.45}]}, {"quantity": "the potential energy at the step with the greatest force on the projectile, in eV", "methods_and_checks": ["Single points in VASP on structures from one r²SCAN trajectory for each member, counted from the slab at rest and the projectile far away. All the methods share those structures, and what an impact leaves is partly chance, so their agreement doesn't make a jump between members a trend. No such energy has been checked against a measurement."], "members": [{"member": "a point 0.1 Å from the highest Ti atom", "r²SCAN": 30.38, "r²SCAN+rVV10": 30.18, "PBEsol": 29.17, "RPBE": 30.84}, {"member": "a point 0.1 Å from the highest atom, which is N", "r²SCAN": 20.25, "r²SCAN+rVV10": 20.03, "PBEsol": 18.99, "RPBE": 20.79}, {"member": "a point 0.1 Å from the middle of the widest gap between the top atoms", "r²SCAN": 20.83, "r²SCAN+rVV10": 20.61, "PBEsol": 19.34, "RPBE": 21.39}, {"member": "point 1 of an evenly scattered sequence", "r²SCAN": 23.13, "r²SCAN+rVV10": 22.91, "PBEsol": 21.78, "RPBE": 23.69}, {"member": "point 2 of an evenly scattered sequence", "r²SCAN": 22.59, "r²SCAN+rVV10": 22.36, "PBEsol": 21.22, "RPBE": 23.28}], "agreement": {"margin": 0.2, "all methods": {"on_each_member's_sign": {"agree": 5, "disagree": 0}, "on_each_pair's_order": {"agree": 10, "disagree": 0}}, "r²SCAN+rVV10 against r²SCAN": {"on_each_member's_sign": {"agree": 5, "disagree": 0}, "on_each_pair's_order": {"agree": 10, "disagree": 0}, "mean_difference": -0.218, "mean_absolute_difference_as_percent_of_the_mean_size": 0.9, "mean_absolute_difference_in_changes_between_members_as_percent_of_their_mean_size": 0.3}, "PBEsol against r²SCAN": {"on_each_member's_sign": {"agree": 5, "disagree": 0}, "on_each_pair's_order": {"agree": 10, "disagree": 0}, "mean_difference": -1.34, "mean_absolute_difference_as_percent_of_the_mean_size": 5.7, "mean_absolute_difference_in_changes_between_members_as_percent_of_their_mean_size": 3.0}, "RPBE against r²SCAN": {"on_each_member's_sign": {"agree": 5, "disagree": 0}, "on_each_pair's_order": {"agree": 10, "disagree": 0}, "mean_difference": 0.562, "mean_absolute_difference_as_percent_of_the_mean_size": 2.4, "mean_absolute_difference_in_changes_between_members_as_percent_of_their_mean_size": 2.1}}}, {"quantity": "the lasting energy of the relaxed slab and of all that left it, in eV", "methods_and_checks": ["Single points in VASP on structures from one r²SCAN trajectory for each member, counted from the slab at rest and the projectile far away. All the methods share those structures, and what an impact leaves is partly chance, so their agreement doesn't make a jump between members a trend. No such energy has been checked against a measurement. The periodic cells are small, which can change what leaves and the damage. Such cells were tested against much larger ones with Ar, on a learned potential. Where either cell lost an atom off its top, both lost as many in about 70%. The counts of broken bonds differed by 28% of their mean. Bonds are judged by distance."], "members": [{"member": "a point 0.1 Å from the highest Ti atom", "note": "One k-point couples the damage to its periodic images, so each method's value includes +0.10 eV, by which a shifted 2×2 mesh changes r²SCAN's on the same structures.", "r²SCAN": 11.82, "r²SCAN+rVV10": 11.99, "PBEsol": 12.02, "RPBE": 11.27}, {"member": "a point 0.1 Å from the highest atom, which is N", "note": "No bond is left broken or new."}, {"member": "a point 0.1 Å from the middle of the widest gap between the top atoms", "note": "No bond is left broken or new."}, {"member": "point 1 of an evenly scattered sequence", "note": "One k-point couples the damage to its periodic images, so each method's value includes +0.20 eV, by which a shifted 2×2 mesh changes r²SCAN's on the same structures.", "r²SCAN": 4.74, "r²SCAN+rVV10": 4.82, "PBEsol": 4.87, "RPBE": 4.36}, {"member": "point 2 of an evenly scattered sequence", "note": "No bond is left broken or new."}], "agreement": {"margin": 0.3, "all methods": {"on_each_member's_sign": {"agree": 2, "disagree": 0}, "on_each_pair's_order": {"agree": 1, "disagree": 0}}, "r²SCAN+rVV10 against r²SCAN": {"on_each_member's_sign": {"agree": 2, "disagree": 0}, "on_each_pair's_order": {"agree": 1, "disagree": 0}, "mean_difference": 0.125, "mean_absolute_difference_as_percent_of_the_mean_size": 1.5, "mean_absolute_difference_in_changes_between_members_as_percent_of_their_mean_size": 1.3}, "PBEsol against r²SCAN": {"on_each_member's_sign": {"agree": 2, "disagree": 0}, "on_each_pair's_order": {"agree": 1, "disagree": 0}, "mean_difference": 0.165, "mean_absolute_difference_as_percent_of_the_mean_size": 2.0, "mean_absolute_difference_in_changes_between_members_as_percent_of_their_mean_size": 1.0}, "RPBE against r²SCAN": {"on_each_member's_sign": {"agree": 2, "disagree": 0}, "on_each_pair's_order": {"agree": 1, "disagree": 0}, "mean_difference": -0.465, "mean_absolute_difference_as_percent_of_the_mean_size": 5.6, "mean_absolute_difference_in_changes_between_members_as_percent_of_their_mean_size": 2.4}}}]}